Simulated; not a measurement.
{"formula": "Ra2ZnF6", "space_group": "I4/mmm", "property": "effective masses", "method": {"name": "r²SCAN without spin–orbit coupling or phonons, as the bare bands' conductivity masses, averaged over each edge's carriers at 300 K", "program": "The DFT code and BoltzTraP2 26.3.1"}, "notes": ["A carrier's mass is the harmonic mean over directions.", "The distance to the next band is the least at one k-point, among the states within 0.1 eV of the edge.", "Values are capped at 50 mₑ. A heavier mass is only rough, and the interpolation's noise can make it far too light.", "Coordinates of k are in the reciprocal axes of the conventional cell.", "The remaining notes are on the crystal's structure and ground state.", "Nearly all the compounds of Ra from which the hull is built are copies of like elements' compounds, so a missing competing phase is likelier than usual.", "The gap of a halide in r²SCAN is typically 25 to 35% too narrow, by our tests."], "caution": "Some of these results are doubtful; see the notes after them.", "values": {"electron_mass_mₑ": 0.5, "electron_masses_by_direction_mₑ": {"in the ab plane": 0.48, "along c": 0.54}, "electron_density_of_states_mass_mₑ": 0.49, "effective_density_of_conduction_states_at_300_K_per_cm3": 8.5e+18, "conduction_bottom_at": "Γ", "distance_to_the_next_conduction_band_eV": 2.03, "hole_mass_mₑ": 5.1, "hole_masses_by_direction_mₑ": {"in the ab plane": 3.4, "along c": "over 50"}, "hole_density_of_states_mass_mₑ": 8.9, "effective_density_of_valence_states_at_300_K_per_cm3": 6.6e+20, "valence_top_at": "zone-boundary point k = (0.5, 0.5, 0)", "distance_to_the_next_valence_band_eV": 0.29}, "structure": {"cell": {"a": 4.198, "c": 16.321}, "sites": [["Ra", "4e", 0, 0, 0.3521], ["Zn", "2a", 0, 0, 0], ["F", "4c", 0, 0.5, 0], ["F", "4d", 0, 0.5, 0.25], ["F", "4e", 0, 0, 0.1181]], "relaxed_in": "r²SCAN", "starting_structure": "a guess, made by putting other elements into another crystal's structure, with its cell estimated from like compounds, by learned potentials and a fit to DFT's volumes"}, "ground_state": {"method": "r²SCAN", "program": "dft", "energy_above_hull_meV_per_atom": 0, "magnetic_order": "none"}, "notes_on_the_results": {"notes": ["Holes, whose edge lies at the zone-boundary point k = (0.5, 0.5, 0): 3.42 mₑ in the ab plane and 2500 along c, with a harmonic mean of 5.12. Their density-of-states mass, with all bands and valleys, is 8.88 mₑ. At the edge's own wavevector, the next band lies 0.29 eV lower. Among the states within 0.1 eV of the edge, that vertical distance is no smaller."], "on_the_method": {"known_error": "We have no test on bands as narrow as its holes', whose masses depend strongly on the functional, and whose real carriers often hop as small polarons, while in our tests the electrons' masses of 12 semiconductors were 8% off HSE06's."}}, "run_times": {"this_property": ["r²SCAN single point with band energies, 2 runs (9 atoms, 64 k-points): 26 s (bands at 54 k-points) and 29 s (bands at 48 k-points) on 4 vCPUs (Intel Xeon).", "r²SCAN single point with band energies, 3 runs (9 atoms, 64 k-points): from 11 s (bands at 204 k-points) to 13 s (bands at 320 k-points) on 16 vCPUs (Intel Xeon), summing to 35 s.", "BoltzTraP2, band interpolation and Boltzmann transport (9 atoms, 3 bands, 266 irreducible k-points): 4 s on 4 vCPUs (AMD EPYC).", "Together these used 13 vCPU-minutes."]}}